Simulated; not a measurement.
{"material": "P2₁ Te₂O₅(001) on Pnnm In₄Te₃(100)", "family": "junctions of semiconductors and insulators", "design": {"substrate": "In4Te3", "film": "Te2O5", "fit": 1}, "method": "One abrupt interface between two stoichiometric slabs in vacuum, at 0 K, with the film strained to the substrate. Indices are on the axes of each space group's standard setting. Each crystal was relaxed beforehand in r²SCAN+rVV10 in VASP. The learned potential PET-MAD ranked its faces and endings, and with D3 chose the arrangement, and but for magnetic metals and some other magnets set the film's thinning and inner displacements and each slab's far face, which DFT holds as they are. r²SCAN+rVV10 in our DFT code (PAW, 480 eV, dipole correction) relaxed up to 6 Å on each side of the interface, and the same atoms of each slab alone, for up to three pairs of endings. The values are those of the pair with the highest work of separation less the cost of its two cuts, which is the potential's less what the bare slabs gain in DFT. Band edges are those of the unstrained bulk crystals in HSE06, plus any spin–orbit shift from r²SCAN in VASP, lined up by the atoms' potentials in each slab's middle, and followed to the interface along any field there.", "check_against_measurements": {"summary": "The valence offsets were compared with published measurements on 103 pairs, whatever face was measured, and the conduction offsets on 40, many of them derived from measured gaps. They were 0.91 and 0.93 eV off (root mean square). Half of the valence offsets were within 0.38 eV, but 19 missed by over 1 eV, and the worst by 3.9 eV. Sorted afterwards, those with a face that is said to be made neutral by a partly filled plane, or with a warning of a field, did no better than predicting no change, and those with a gap of over 6 eV were about 1.2 eV off. The work and the dipole are unchecked. About a fifth of the library was added after this comparison: most of its magnets, ordered alloys and semimetals, every crystal of over 24 atoms, and those with Pr, Nd or a noble gas.", "properties": {"valence offset": {"bar": "missed, with a mean error in a change of 0.92 eV, against a bar of 0.35 and 1.76 for predicting no change", "least_change_taken_as_resolved": "0.95 eV"}, "conduction offset": {"bar": "missed, with a mean error in a change of 0.70 eV, against a bar of 0.35 and 1.42 for predicting no change", "least_change_taken_as_resolved": "0.95 eV"}}}, "warnings": ["Only those faces of In₄Te₃ that have small cells were tried, so it may have one of lower energy.", "Nothing tests how far the two crystals would react in time, or whether this interface could be grown. Other faces, endings or oxygen contents can give very different values."], "caution": "Some of these results are doubtful; see the notes after them.", "substrate": {"formula": "In4Te3", "space_group": "Pnnm", "lattice_lengths_A": [12.834, 15.778, 4.45], "face": "(100)", "cells_in_the_ending": 1, "outer_planes_before_relaxing": "In, In at 1.0 Å, In₂Te₃ at 1.5 Å", "on_the_relaxed_bare_face": "each element's outermost atom lies at a depth of 0.0 Å for In and 0.3 Å for Te", "hse06_gap_eV": 0.47, "r2scan_rvv10_gap_without_spin_orbit_coupling_eV": 0.36, "spin_orbit_coupling_included": true, "bare_ionisation_energy_eV": 4.25, "bare_electron_affinity_eV": 3.78}, "film": {"formula": "Te2O5", "space_group": "P2_1", "lattice_lengths_A": [5.371, 4.681, 7.903], "face": "(001)", "cells_in_the_ending": 1, "outer_planes_before_relaxing": "O, Te at 0.8 Å, O₂ at 2.1 Å, O₂ at 3.0 Å (the cut goes through a plane of O₂, and leaves it partly filled, with O)", "on_the_relaxed_bare_face": "each element's outermost atom lies at a depth of 0.0 Å for O and 0.7 Å for Te", "note": "The lattice lengths are the unstrained crystal's, and the bare levels the strained film's.", "hse06_gap_eV": 3.33, "r2scan_rvv10_gap_without_spin_orbit_coupling_eV": 2.56, "spin_orbit_coupling_included": true, "bare_ionisation_energy_eV": 8.17, "bare_electron_affinity_eV": 4.83}, "fit": "3 cells of Te₂O₅(001) on 1 of In₄Te₃(100), with [010] along [001], in 70.2 Å² and 182 atoms; the film is strained by −2.1% and −4.9% in the plane and +0.6% along its normal", "values": {"valence_offset_eV": -2.32, "conduction_offset_eV": 0.55, "work_of_separation_J_per_m2": 0.97, "shortest_distance_across_A": 2.09, "interface_dipole_eV": 1.6, "alignment": "straddling (type I), with the lower conduction edge in In₄Te₃ and the higher valence edge in In₄Te₃"}, "standard_errors": {"valence_offset_eV": 0.07, "conduction_offset_eV": 0.07, "interface_dipole_eV": 0.07}, "definitions": {"valence_offset_eV": "The film's valence edge less the substrate's.", "conduction_offset_eV": "The film's conduction edge less the substrate's.", "work_of_separation_J_per_m2": "The energy to part the interface into two relaxed slabs, with the film still strained.", "shortest_distance_across_A": "The shortest distance between an atom of the substrate and one of the film.", "interface_dipole_eV": "How far joining raises the film's levels against the substrate's, from where a common vacuum level puts them.", "standard_errors": "Rough allowances for tied endings, a field in a slab, charge in r²SCAN's bands or a semimetal's gap on the k-mesh. They aren't statistical, and leave out the method's own error."}, "search": ["the learned potential PET-MAD, with D3's dispersion, relaxed 32 placings of 2 pairs of endings, and has a work of separation of 0.96 J/m² for this one", "In₄Te₃ ends, before relaxing and in one cell of its face, in In, In at 1.0 Å, In₂Te₃ at 1.5 Å", "Te₂O₅ ends, before relaxing and in one cell of its face, in O, Te at 0.8 Å, O₂ at 2.1 Å, O₂ at 3.0 Å (the cut goes through a plane of O₂, and leaves it partly filled, with O)", "Te₂O₅ is chiral, and the search may have laid it in either hand"], "other_endings": ["in the same DFT with In₄Te₃ ending in In₂Te₃, In at 0.7 Å, In at 1.7 Å, In at 2.3 Å, which ranks 0.08 J/m² behind: valence offset −3.36 eV, conduction offset −0.49 eV, dipole −0.38 eV and work of separation 0.87 J/m², with a bare ionisation energy of 5.19 eV for In₄Te₃ and O–In nearest across (its joined cell's furthest atom, of Te, moved 0.59 Å; less sure, for charge in r²SCAN's own bands)"], "bonding": "shortest distance across 2.09 Å (O–In, the film's atom first); contacts within 1.17 times their covalent radii and 0.7 Å of both atoms' shortest: O–In 10.0 per nm² at 2.09–2.38 Å", "structure": {"cell_A": [[4.45, 0.0, 0.0], [0.0, 15.778, 0.0], [0.0, 0.0, 64.0]], "symbols": "In In Te Te In Te In In Te In Te Te In In In In Te Te In Te In In Te In Te Te In In In In Te Te In Te In In Te In Te Te In In In In Te Te In Te In In Te In Te Te In In O Te O O O O Te Te O O O O Te O O Te O O O O Te Te O O O O Te O O Te O O O O Te Te O O O O Te O O Te O O O O Te Te O O O O Te O O Te O O O O Te Te O O O O Te O O Te O O O O Te Te O O O O Te O O Te O O O O Te Te O O O O Te O O Te O O O O Te Te O O O O Te O O Te O O O O Te Te O O O O Te O", "substrate_atoms": 56, "positions_from_the_learned_potential_A": [[0.0, 3.0, 7.51], [0.01, 6.77, 8.92], [2.22, 4.33, 9.29], [2.23, 9.94, 9.28], [4.44, 0.46, 9.26], [2.21, 14.16, 9.39], [0.0, 11.84, 9.82], [2.22, 3.45, 11.98], [4.45, 6.88, 12.03], [2.22, 8.68, 11.92], [4.44, 1.55, 12.11], [4.45, 12.41, 12.58], [2.22, 14.88, 12.56], [2.22, 10.79, 13.71], [2.22, 4.99, 14.35], [2.22, 1.13, 15.37], [0.0, 3.56, 15.78], [0.0, 14.26, 15.83], [2.22, 7.31, 15.9], [0.0, 9.1, 15.94], [2.22, 12.39, 16.02], [0.0, 4.5, 18.45], [2.22, 1.21, 18.54], [0.0, 15.2, 18.57], [2.22, 6.37, 18.65], [2.22, 11.44, 18.69], [0.0, 9.02, 19.11], [0.0, 12.88, 20.12], [0.0, 2.9, 20.77], [0.0, 6.75, 21.78], [2.22, 4.33, 22.2], [2.22, 9.41, 22.24], [0.0, 0.58, 22.32], [2.22, 14.57, 22.36], [0.0, 11.28, 22.44], [2.22, 3.39, 24.87], [0.0, 6.68, 24.95], [2.22, 8.47, 24.99], [0.0, 1.52, 25.07], [0.0, 12.22, 25.11], [2.22, 14.64, 25.53], [2.22, 10.79, 26.54], [2.22, 4.99, 27.19], [2.16, 1.12, 28.02], [4.42, 3.67, 28.78], [0.03, 14.51, 29.04], [2.26, 7.31, 28.67], [0.05, 9.13, 28.53], [2.28, 12.58, 28.78], [4.39, 5.02, 31.26], [1.88, 1.84, 31.89], [4.1, 0.22, 31.42], [2.14, 6.86, 31.59], [2.54, 11.56, 31.48], [0.31, 9.76, 31.29], [0.37, 12.69, 33.98], [2.39, 14.16, 56.49], [0.84, 13.77, 55.66], [1.37, 12.37, 54.39], [1.05, 9.82, 54.23], [3.41, 13.77, 53.49], [3.45, 11.15, 53.47], [2.28, 12.43, 52.72], [0.04, 9.82, 52.59], [1.22, 11.11, 51.84], [1.19, 13.74, 51.83], [3.26, 12.5, 51.07], [3.63, 9.86, 50.91], [2.77, 13.77, 49.68], [4.39, 13.47, 48.83], [2.16, 11.94, 48.75], [0.53, 11.63, 47.89], [1.4, 10.28, 46.67], [0.99, 12.95, 46.55], [3.41, 11.71, 45.77], [3.46, 14.35, 45.74], [2.28, 10.36, 45.02], [0.05, 13.02, 44.89], [1.24, 14.29, 44.17], [1.19, 11.67, 44.14], [3.22, 10.43, 43.37], [3.63, 13.1, 43.24], [2.77, 11.75, 42.01], [4.39, 11.45, 41.16], [2.16, 9.91, 41.08], [0.53, 9.61, 40.22], [1.3, 13.43, 38.92], [1.03, 10.81, 38.76], [3.36, 9.55, 38.02], [3.42, 12.17, 37.95], [2.22, 13.47, 37.3], [0.03, 10.82, 37.15], [1.15, 12.16, 36.34], [1.1, 14.78, 36.36], [3.11, 13.61, 35.48], [3.57, 10.92, 35.36], [2.39, 15.11, 34.38], [3.73, 14.7, 33.07], [2.39, 8.9, 56.49], [0.84, 8.51, 55.66], [1.37, 7.11, 54.39], [1.05, 4.56, 54.23], [3.41, 8.51, 53.49], [3.45, 5.89, 53.47], [2.28, 7.17, 52.72], [0.04, 4.56, 52.59], [1.22, 5.85, 51.84], [1.19, 8.48, 51.83], [3.26, 7.24, 51.07], [3.63, 4.6, 50.91], [2.77, 8.51, 49.68], [4.39, 8.21, 48.83], [2.16, 6.68, 48.75], [0.53, 6.37, 47.89], [1.4, 5.02, 46.67], [0.99, 7.69, 46.55], [3.41, 6.45, 45.77], [3.46, 9.09, 45.74], [2.28, 5.1, 45.02], [0.05, 7.76, 44.89], [1.24, 9.03, 44.17], [1.19, 6.41, 44.14], [3.22, 5.17, 43.37], [3.63, 7.84, 43.24], [2.77, 6.49, 42.01], [4.39, 6.19, 41.16], [2.16, 4.65, 41.08], [0.53, 4.35, 40.22], [1.29, 8.18, 38.93], [1.02, 5.54, 38.75], [3.35, 4.31, 37.97], [3.41, 6.92, 38.02], [2.21, 8.18, 37.31], [0.02, 5.61, 37.13], [1.19, 6.88, 36.35], [1.19, 9.52, 36.32], [3.29, 8.23, 35.66], [3.54, 5.7, 35.42], [2.87, 9.45, 34.26], [0.01, 9.08, 33.32], [2.39, 3.64, 56.49], [0.84, 3.25, 55.66], [1.37, 1.85, 54.39], [1.05, 15.08, 54.23], [3.41, 3.25, 53.49], [3.45, 0.63, 53.47], [2.28, 1.91, 52.72], [0.04, 15.08, 52.59], [1.22, 0.59, 51.84], [1.19, 3.22, 51.83], [3.26, 1.98, 51.07], [3.63, 15.12, 50.91], [2.77, 3.25, 49.68], [4.39, 2.95, 48.83], [2.16, 1.42, 48.75], [0.53, 1.12, 47.89], [1.4, 15.54, 46.67], [0.99, 2.43, 46.55], [3.41, 1.19, 45.77], [3.46, 3.83, 45.74], [2.28, 15.62, 45.02], [0.05, 2.5, 44.89], [1.24, 3.77, 44.17], [1.19, 1.15, 44.14], [3.22, 15.69, 43.37], [3.63, 2.58, 43.24], [2.77, 1.23, 42.01], [4.39, 0.93, 41.16], [2.16, 15.17, 41.08], [0.53, 14.87, 40.22], [1.28, 2.93, 38.9], [1.01, 0.3, 38.76], [3.35, 14.84, 37.99], [3.39, 1.7, 38.02], [2.19, 2.97, 37.27], [4.44, 0.39, 37.16], [1.19, 1.62, 36.34], [1.12, 4.27, 36.3], [3.2, 3.0, 35.55], [3.56, 0.45, 35.42], [2.73, 4.37, 34.3], [4.24, 4.11, 33.18]], "relaxed_positions_A": [[0.0, 3.0, 7.51], [0.01, 6.77, 8.92], [2.22, 4.33, 9.29], [2.23, 9.94, 9.28], [4.44, 0.46, 9.26], [2.21, 14.16, 9.39], [0.0, 11.84, 9.82], [2.22, 3.45, 11.98], [4.45, 6.88, 12.03], [2.22, 8.68, 11.92], [4.44, 1.55, 12.11], [4.45, 12.41, 12.58], [2.22, 14.88, 12.56], [2.22, 10.79, 13.71], [2.22, 4.99, 14.35], [2.22, 1.13, 15.37], [0.0, 3.56, 15.78], [0.0, 14.26, 15.83], [2.22, 7.31, 15.9], [0.0, 9.1, 15.94], [2.22, 12.39, 16.02], [0.0, 4.5, 18.45], [2.22, 1.21, 18.54], [0.0, 15.2, 18.57], [2.22, 6.37, 18.65], [2.22, 11.44, 18.69], [0.0, 9.02, 19.11], [0.0, 12.88, 20.12], [0.0, 2.9, 20.77], [0.0, 6.75, 21.78], [2.22, 4.33, 22.2], [2.22, 9.41, 22.24], [0.0, 0.58, 22.32], [2.22, 14.57, 22.36], [0.0, 11.28, 22.44], [2.22, 3.39, 24.87], [0.0, 6.68, 24.95], [2.22, 8.47, 24.99], [0.0, 1.52, 25.07], [0.0, 12.22, 25.11], [2.22, 14.64, 25.53], [2.22, 10.79, 26.54], [2.22, 4.99, 27.19], [2.06, 1.23, 28.22], [4.37, 3.66, 28.79], [-0.17, 14.59, 28.92], [2.09, 7.33, 28.71], [-0.12, 9.23, 28.62], [2.05, 12.68, 28.64], [4.28, 5.01, 31.22], [1.94, 1.58, 31.7], [4.17, -0.1, 31.5], [2.02, 6.71, 31.59], [2.05, 11.87, 31.46], [-0.13, 10.1, 31.28], [0.61, 12.74, 34.31], [2.55, 14.34, 56.47], [1.01, 13.95, 55.64], [1.53, 12.55, 54.37], [1.21, 10.0, 54.21], [3.58, 13.95, 53.48], [3.61, 11.33, 53.45], [2.44, 12.6, 52.7], [0.2, 10.0, 52.57], [1.39, 11.29, 51.83], [1.35, 13.92, 51.82], [3.42, 12.68, 51.05], [3.79, 10.04, 50.9], [2.93, 13.95, 49.67], [4.56, 13.65, 48.81], [2.33, 12.12, 48.74], [0.7, 11.81, 47.88], [1.57, 10.46, 46.65], [1.16, 13.13, 46.53], [3.57, 11.89, 45.76], [3.63, 14.53, 45.73], [2.44, 10.54, 45.01], [0.21, 13.2, 44.87], [1.4, 14.47, 44.16], [1.35, 11.85, 44.13], [3.38, 10.61, 43.35], [3.79, 13.28, 43.23], [2.93, 11.93, 42.0], [4.56, 11.63, 41.14], [2.33, 10.09, 41.06], [0.7, 9.79, 40.21], [1.52, 13.62, 39.07], [1.14, 10.94, 38.74], [3.59, 9.57, 38.27], [3.62, 12.38, 38.29], [2.46, 13.56, 37.47], [0.01, 10.96, 37.17], [1.39, 12.32, 36.52], [1.42, 14.91, 36.5], [3.41, 13.66, 35.67], [3.71, 11.09, 34.24], [2.49, 14.98, 34.44], [3.83, 14.37, 33.14], [2.55, 9.08, 56.47], [1.01, 8.69, 55.64], [1.53, 7.29, 54.37], [1.21, 4.74, 54.21], [3.58, 8.69, 53.48], [3.61, 6.07, 53.45], [2.44, 7.35, 52.7], [0.2, 4.74, 52.57], [1.39, 6.03, 51.83], [1.35, 8.66, 51.82], [3.42, 7.42, 51.05], [3.79, 4.78, 50.9], [2.93, 8.69, 49.67], [4.56, 8.39, 48.81], [2.33, 6.86, 48.74], [0.7, 6.55, 47.88], [1.57, 5.2, 46.65], [1.16, 7.87, 46.53], [3.57, 6.63, 45.76], [3.63, 9.27, 45.73], [2.44, 5.28, 45.01], [0.21, 7.94, 44.87], [1.4, 9.21, 44.16], [1.35, 6.59, 44.13], [3.38, 5.35, 43.35], [3.79, 8.02, 43.23], [2.93, 6.67, 42.0], [4.56, 6.37, 41.14], [2.33, 4.83, 41.06], [0.7, 4.53, 40.21], [1.47, 8.29, 39.0], [1.17, 5.7, 38.76], [3.6, 4.43, 37.94], [3.53, 7.0, 37.97], [2.4, 8.4, 37.38], [0.21, 5.79, 37.09], [1.38, 7.1, 36.38], [1.49, 9.75, 36.43], [3.56, 8.54, 35.7], [3.78, 5.82, 35.34], [2.84, 9.43, 34.17], [-0.35, 8.79, 32.89], [2.55, 3.82, 56.47], [1.01, 3.43, 55.64], [1.53, 2.03, 54.37], [1.21, 15.26, 54.21], [3.58, 3.43, 53.48], [3.61, 0.81, 53.45], [2.44, 2.09, 52.7], [0.2, 15.26, 52.57], [1.39, 0.77, 51.83], [1.35, 3.4, 51.82], [3.42, 2.16, 51.05], [3.79, 15.3, 50.9], [2.93, 3.43, 49.67], [4.56, 3.13, 48.81], [2.33, 1.6, 48.74], [0.7, 1.3, 47.88], [1.57, 15.72, 46.65], [1.16, 2.61, 46.53], [3.57, 1.37, 45.76], [3.63, 4.01, 45.73], [2.44, 15.8, 45.01], [0.21, 2.68, 44.87], [1.4, 3.95, 44.16], [1.35, 1.33, 44.13], [3.38, 15.87, 43.35], [3.79, 2.76, 43.23], [2.93, 1.41, 42.0], [4.56, 1.11, 41.14], [2.33, 15.35, 41.06], [0.7, 15.05, 40.21], [1.54, 3.11, 38.98], [1.18, 0.47, 38.78], [3.59, 14.97, 38.07], [3.58, 1.81, 38.01], [2.4, 3.1, 37.31], [4.63, 0.5, 37.14], [1.35, 1.8, 36.4], [1.37, 4.44, 36.35], [3.39, 3.12, 35.57], [3.8, 0.44, 35.45], [2.88, 4.45, 34.32], [4.28, 4.08, 33.12]], "largest_force_eV_per_A": 0.034}, "notes_on_the_results": {"warnings": ["The slab of In₄Te₃ carries a field, by which its levels are put 0.48 eV lower at the interface than in its middle. The values are less sure for that.", "Te₂O₅'s bare levels, and so the dipole, are those of its partly filled plane, and may be far from a real surface's. So may the line-up, where the crystals hardly bond.", "The joined cell has next to no gap in r²SCAN, so the offsets depend on how the states there are filled.", "The joined cell has rearranged, moving an atom of In in In₄Te₃ by 1.5 Å and an atom of O in Te₂O₅ by 1.3 Å, and another search could end elsewhere.", "The crystals have begun to react or mix, and the values include that. These atoms have lost at least half of their shortest bonds to their own crystal, and are bonded to the other: 1 In of In₄Te₃ (from Te to O) and 1 O of Te₂O₅ (from Te to In)."]}, "run_times": ["structure search with the learned potential PET-MAD and D3 (182 atoms): 983 s on 16 vCPUs (AMD EPYC).", "r²SCAN+rVV10 potentials and edges of a bulk crystal in our DFT code, 2 runs (14 to 28 atoms): 13 to 22 s each on 16 vCPUs (AMD EPYC, Intel Xeon).", "HSE06 band edges of a bulk crystal in our DFT code (28 atoms): 15 s on 60 vCPUs (AMD EPYC).", "HSE06 band edges of a bulk crystal in our DFT code (14 atoms): 17 s on 16 vCPUs (AMD EPYC).", "r²SCAN+rVV10 relaxation of a slab in our DFT code, 5 runs (56 to 182 atoms): 154 to 1,879 s each on 16 vCPUs (Intel Xeon).", "r²SCAN+rVV10 single point of a slab in our DFT code, 5 runs (56 to 182 atoms): 73 to 607 s each on 16 vCPUs (Intel Xeon)."]}